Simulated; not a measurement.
{"formula": "Li6AlSb3", "space_group": "P2_1/m", "property": "orbital make-up of the electronic states", "method": {"name": "r²SCAN, with Löwdin's projections of the states", "program": "our DFT code", "known_error": "In our tests on 61 crystals, our DFT code and VASP agreed within 0.05 eV on a centre and 1 point on a share nine times in ten, but another choice of orbitals often changes a share by 10 to 60% of itself, and typically moves a centre by 0.1 eV, or by 0.3 for an early metal's d and 0.7 for a metal's p."}, "notes": ["Our DFT code projects the states on free atoms' orbitals, made orthogonal by Löwdin's method, and our own script averages over energy, so counts and shares are approximate.", "A shell's centre is the mean energy of the middle 80% of its filled states, over all its element's atoms, and its marks are the means around their 10% and 90% points. Its count includes its share of the bonds, so a formally empty shell has one too.", "Energies are from the valence-band top, and states are counted down to −17 eV. A shell may have gaps between its marks, so its centre is a mean and needn't be a level. Weight in a distant band can pull a mark far out, and the centre too.", "The shares of the highest filled and the lowest empty state are means over any states that are degenerate with them. Those within 0.3 eV can differ, since a flatter band nearby can outweigh that state.", "The rest of the states lies in shells that aren't named, such as most elements' outer s, or in no orbital, as between the atoms. Most metals' empty p shells aren't projected on, so their neighbours' counts and shares take in part of that weight.", "These states are calculated without spin–orbit coupling, which would split Sb 5p."], "caution": "The crystal's structure or ground state is in some doubt; see the notes after the results.", "structure": {"cell": {"a": 8.681, "b": 4.634, "c": 10.921, "beta": 101.19}, "sites": [["Li", "2e", 0.0157, 0.25, 0.385], ["Li", "2e", 0.3622, 0.25, 0.0234], ["Li", "2e", 0.2866, 0.25, 0.6431], ["Li", "2e", 0.4264, 0.25, 0.3865], ["Li", "2e", 0.6757, 0.25, 0.1941], ["Li", "2e", 0.8907, 0.25, 0.0104], ["Al", "2e", 0.8063, 0.25, 0.7338], ["Sb", "2e", 0.101, 0.25, 0.8324], ["Sb", "2e", 0.5637, 0.25, 0.8376], ["Sb", "2e", 0.7477, 0.25, 0.4943]], "relaxed_in": "r²SCAN", "starting_structure": "a guess, made by putting other elements into another crystal's structure, and relaxing or resizing it with learned potentials"}, "values": {"filled_shells": {"Al 3p": {"electrons_per_atom": 2.1, "centre_eV": null, "lower_mark_eV": null, "upper_mark_eV": -1.3}, "Sb 5s": {"electrons_per_atom": 1.6, "centre_eV": -8.94, "lower_mark_eV": -9.7, "upper_mark_eV": -5.5}, "Sb 5p": {"electrons_per_atom": 4.5, "centre_eV": -1.92, "lower_mark_eV": -3.9, "upper_mark_eV": -0.6}}, "shares_within_0.3_eV_of_the_valence_band_top_percent": {"Sb 5p": 94, "Al 3p": 1, "the rest": 4}, "shares_within_0.3_eV_of_the_conduction_band_bottom_percent": {"Al 3p": 51, "Sb 5p": 28, "Sb 5s": 1, "the rest": 20}, "shares_of_the_highest_filled_state_percent": {"Sb 5p": 97, "Al 3p": 1, "the rest": 2}, "shares_of_the_lowest_empty_state_percent": {"Al 3p": 53, "Sb 5p": 24, "Sb 5s": 2, "the rest": 22}}, "ground_state": {"method": "r²SCAN", "program": "our DFT code", "energy_above_hull_meV_per_atom": 75, "magnetic_order": "none"}, "notes_on_the_results": {"notes": ["Part of Al 3p lies far down, among the s bands, which pull its lower mark down to −9.0 eV, and can pull its centre too, which comes out at −3.94 eV, so neither is given as a value.", "The remaining notes are on the crystal's structure and ground state.", "The crystal's relaxation moved far from the starting structure.", "In r²SCAN, a gap as narrow as this crystal's is often half the real one, or less."]}, "run_times": {"this_property": ["Our DFT code, r²SCAN single point with density of states (20 atoms, 84 k-points, 504-point k-mesh for the density of states): 66 s on 16 vCPUs (Intel Xeon)."]}}